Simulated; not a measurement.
{"series": "Thermal ALD from Ir(CH2CHCHCH2)Cp and H2O", "what_changes": "the film or its face", "about": "These values are gathered from the members' own records, and the series may have further members that aren't given here. A pair of members is compared in the methods that have both. The methods disagree on it if two put it in opposite orders, each by more than any stated margin, and it's otherwise too close to tell if one is within that margin. Signs are counted likewise. A percentage is null where the mean size is within the margin. Agreement between methods doesn't show that they're right.", "quantities": [{"quantity": "the lowest temperature at which the film grows, limited or not, in K", "methods_and_checks": ["Our own mean-field simulations of thermal ALD on one face of the film, every 25 °C from 50 to 650 °C, with rate constants from plane-wave DFT: rev-vdW-DF2's structures and vibrations, and each functional's single points. Doses are 10 Pa of the precursor for 2 s and 100 Pa of each co-reactant for 10 s. optB88-vdW is close kin to rev-vdW-DF2, and RPBE has no dispersion, which can give a molecule a false barrier to landing. The model has only the film's own surface and buries free carbon only where a quantity says so, so it can miss the decomposition that ends a real window. It assumes that by-products never return, so that an uphill cycle can run, that a dose of Si or B limits itself, and that just one layer of a compound film can react in a cycle, and mixes freely. It also assumes that H and a co-reactant's own species don't crowd the precursor's, though in DFT's layers they do. Many windows rest on that, so a note gives rev-vdW-DF2's value with shared crowding where it differs. Each cycle has its own list of steps, whose choice can change a carbon-bearing precursor's growth hundreds of times, and decide whether there is any. A full layer can jam, since a step's products need their whole size in it, which can give a false lack of growth. Growth can be very sensitive to those sizes: making one residue 7% smaller cut one cycle's a hundredfold, and giving fragments that differ only in H their own sizes, in place of one, moved some onsets by over 200 K, in several functionals alike. Growth counts as the film's where it's near its composition, the precursor doesn't go on depositing with its residues, and no one foreign solid stays favoured, with over one atom a nm² of its foreign elements on the face, through all the doses (in unlimited growth, the precursor's) of the last cycle, or of most of the last ones where they swing. One usually is after some dose, so a real film may be impure. Growth doesn't count as self-limited where a longer dose of the precursor, or of a co-reactant with Al or Zn, was found to raise the deposit steeply, to several layers. All four functionals put every checked deposition from a halide, a carbonyl or RuO4 too far uphill, by about half of its enthalpy's mean size, so a lack of growth, or etching, may be false even where they agree. This model missed our pass mark against published processes (70% of each outcome right, and temperatures within 50 K, better than guessing their median and 75% in order). So did an earlier version, whose cases guided its changes. It ran at its own doses, on flat faces, and is fitted to no case, but wasn't built blind to any. Growth counted, self-limited or not, at any temperature that the paper tried, unless one foreign solid stayed favoured. The figures are rev-vdW-DF2's. Its new cases are too few for a pass. Of 6 processes that grew the metal, it grew it in 3, but all of those are just old cases with one more dose. In 6 that grew an oxide or a nitride, it grew no metal, but nothing else either. For 7 precursors, its temperatures of decomposition were a mean 219 K from the published ones (42% of the absolute temperature; +162 K with its sign), or 120 K (23%; +40 K) if their carbon can become graphite, against 85 K for guessing their median. Many of the published ones are only upper bounds, and one is disputed. On the old cases, which are no test of the changes, it grew the metal in 19 of the 24 that did (RPBE in 4, and rev-vdW-DF2 in 2 if every adsorbate crowds every other), and wrongly in 3 of the 11 that didn't. It was off by 78 K (16%; +58 K) in 18 lowest reported temperatures of growth, against 47 K for guessing, and by 267 K (50%; +255 K) in 8 of decomposition, or 126 K (24%; +37 K) with graphite, against 86 K. Temperatures outside 50 to 650 °C count as those ends, and without graphite 9 of the 15 precursors didn't decompose below 650 °C. Most of the processes that grew the metal burn the ligands of Ru, Rh or Ir, and none confirms the model's growth from a chloride, or of a silicide or an aluminide. The model also missed our pass mark on published processes for Co, Cu, Ni, Pt, W and four nitrides, with no silicide or aluminide among them. They were listed beforehand, but the model was then changed after runs on closely related cycles, and a few weren't calculated. In rev-vdW-DF2 it grew the metal in 13 of 15 that did (7 if every adsorbate crowds every other, and 4 in RPBE), though two of those were only a Cu precursor's own decomposition. The count stayed at 13 until more of nitrogen's steps were added, which made it 14, but that came after these results had been seen, so the gain is no test. It grew the metal in just 2 of 12 more that had been set aside as poorer tests. It grew a conducting nitride in 2 of 10 that did, and only from 450 °C. Of 28 that gave an oxide, another nitride or nothing, it wrongly grew the conductor in 11 (4 with that crowding), and nothing in 14. With O₂ or O₃ as the only co-reactant, all 12 processes of Co, Cu, Ni and W really gave oxides, but it gave the metal in 7. It was off by a mean 122 K (23% of the absolute temperature; +89 K with its sign) in 11 lowest reported temperatures of growth, most of all on the nitrides, against 79 K for guessing their median. In 11 temperatures of decomposition, many only bounds and none on Cu or Ni, it was off by 264 K (51%; +264 K), or 135 K (26%; +84 K) with graphite, against 66 K. Those figures count as 650 °C the 2 that didn't grow below that, and the 7 that didn't decompose (1 with graphite)."], "members": [{"member": "Ir(100)", "note": "None up to 923 K in RPBE. With shared crowding, none. At 325 °C rev-vdW-DF2 favours solid C after Ir(CH2CHCHCH2)Cp, by 0.95 eV an atom. The model keeps such atoms on top, for another dose to remove, so a real film may be less pure, or that solid. The precursor's carbon has no sink in the model's main runs, so any that stays shuts the face, and limits the growth by assumption. A lack of deposition by the precursor alone, or a window's upper end, is therefore no sign that it's stable. In the other limit, if its carbon can also become graphite with no barrier, which may be too easy, the precursor alone first goes on depositing at 225 °C in rev-vdW-DF2. Only bare C atoms and chains become graphite, so any other fragments can jam the face, and delay that by over 100 K.", "rev-vdW-DF2": 498.0, "r²SCAN+rVV10": 548.0, "optB88-vdW": 498.0}, {"member": "Ir(111)", "note": "None up to 923 K in RPBE. With shared crowding, none. The cycles already deposit from 648 K in optB88-vdW (solid C), and only the favouring of that solid keeps this from counting. How much of it would form wasn't calculated. At 400 °C, in most or all of the last cycles, rev-vdW-DF2 favours solid C after Ir(CH2CHCHCH2)Cp, by 0.93 eV an atom. The model keeps such atoms on top, for another dose to remove, so a real film may be less pure, or that solid. The precursor's carbon has no sink in the model's main runs, so any that stays shuts the face, and limits the growth by assumption. A lack of deposition by the precursor alone, or a window's upper end, is therefore no sign that it's stable. In the other limit, if its carbon can also become graphite with no barrier, which may be too easy, the precursor alone first goes on depositing at 475 °C in rev-vdW-DF2. Only bare C atoms and chains become graphite, so any other fragments can jam the face, and delay that by over 100 K.", "rev-vdW-DF2": 673.0, "r²SCAN+rVV10": 673.0, "optB88-vdW": 673.0}, {"member": "Ir(211)", "note": "With shared crowding, none. The cycles already deposit from 523 K in RPBE (solid C), and only the favouring of that solid keeps this from counting. How much of it would form wasn't calculated. At 375 °C rev-vdW-DF2 favours solid C after Ir(CH2CHCHCH2)Cp, by 0.94 eV an atom. The model keeps such atoms on top, for another dose to remove, so a real film may be less pure, or that solid. In the model all sites are alike, and each fragment and top has the best place that was found, so on this face every site can act as the step's edge, and the terraces have no paths of their own. As the precursor lands, a ligand already lets go of much of its hold on the metal, so its binding includes that, and its first barriers aren't those of the whole molecule. Whether a search finds such a form is partly chance, and can make similar precursors' binding differ by over 2 eV. The precursor's carbon has no sink in the model's main runs, so any that stays shuts the face, and limits the growth by assumption. A lack of deposition by the precursor alone, or a window's upper end, is therefore no sign that it's stable. In the other limit, if its carbon can also become graphite with no barrier, which may be too easy, the precursor alone first goes on depositing at 375 °C in rev-vdW-DF2. Only bare C atoms and chains become graphite, so any other fragments can jam the face, and delay that by over 100 K.", "rev-vdW-DF2": 623.0, "r²SCAN+rVV10": 673.0, "optB88-vdW": 573.0, "RPBE": 573.0}], "agreement": {"margin": 25.0, "all methods but RPBE": {"on_each_member's_sign": {"agree": 3, "disagree": 0}, "on_each_pair's_order": {"agree": 2, "disagree": 0, "too_close_to_tell": 1}}, "all methods": {"on_each_member's_sign": {"agree": 3, "disagree": 0}, "on_each_pair's_order": {"agree": 2, "disagree": 0, "too_close_to_tell": 1}}, "r²SCAN+rVV10 against rev-vdW-DF2": {"on_each_member's_sign": {"agree": 3, "disagree": 0}, "on_each_pair's_order": {"agree": 2, "disagree": 0, "too_close_to_tell": 1}, "mean_difference": 33.3, "mean_absolute_difference_as_percent_of_the_mean_size": 5.6, "mean_absolute_difference_in_changes_between_members_as_percent_of_their_mean_size": 28.6}, "optB88-vdW against rev-vdW-DF2": {"on_each_member's_sign": {"agree": 3, "disagree": 0}, "on_each_pair's_order": {"agree": 3, "disagree": 0}, "mean_difference": -16.7, "mean_absolute_difference_as_percent_of_the_mean_size": 2.8, "mean_absolute_difference_in_changes_between_members_as_percent_of_their_mean_size": 28.6}}}, {"quantity": "the lowest temperature at which the precursor by itself goes on depositing its metal, or a carbide, nitride, oxide or phosphide of it, in K", "methods_and_checks": ["Our own mean-field simulations of thermal ALD on one face of the film, every 25 °C from 50 to 650 °C, with rate constants from plane-wave DFT: rev-vdW-DF2's structures and vibrations, and each functional's single points. Doses are 10 Pa of the precursor for 2 s and 100 Pa of each co-reactant for 10 s. optB88-vdW is close kin to rev-vdW-DF2, and RPBE has no dispersion, which can give a molecule a false barrier to landing. The model has only the film's own surface and buries free carbon only where a quantity says so, so it can miss the decomposition that ends a real window. It assumes that by-products never return, so that an uphill cycle can run, that a dose of Si or B limits itself, and that just one layer of a compound film can react in a cycle, and mixes freely. It also assumes that H and a co-reactant's own species don't crowd the precursor's, though in DFT's layers they do. Many windows rest on that, so a note gives rev-vdW-DF2's value with shared crowding where it differs. Each cycle has its own list of steps, whose choice can change a carbon-bearing precursor's growth hundreds of times, and decide whether there is any. A full layer can jam, since a step's products need their whole size in it, which can give a false lack of growth. Growth can be very sensitive to those sizes: making one residue 7% smaller cut one cycle's a hundredfold, and giving fragments that differ only in H their own sizes, in place of one, moved some onsets by over 200 K, in several functionals alike. Growth counts as the film's where it's near its composition, the precursor doesn't go on depositing with its residues, and no one foreign solid stays favoured, with over one atom a nm² of its foreign elements on the face, through all the doses (in unlimited growth, the precursor's) of the last cycle, or of most of the last ones where they swing. One usually is after some dose, so a real film may be impure. Growth doesn't count as self-limited where a longer dose of the precursor, or of a co-reactant with Al or Zn, was found to raise the deposit steeply, to several layers. All four functionals put every checked deposition from a halide, a carbonyl or RuO4 too far uphill, by about half of its enthalpy's mean size, so a lack of growth, or etching, may be false even where they agree. This model missed our pass mark against published processes (70% of each outcome right, and temperatures within 50 K, better than guessing their median and 75% in order). So did an earlier version, whose cases guided its changes. It ran at its own doses, on flat faces, and is fitted to no case, but wasn't built blind to any. Growth counted, self-limited or not, at any temperature that the paper tried, unless one foreign solid stayed favoured. The figures are rev-vdW-DF2's. Its new cases are too few for a pass. Of 6 processes that grew the metal, it grew it in 3, but all of those are just old cases with one more dose. In 6 that grew an oxide or a nitride, it grew no metal, but nothing else either. For 7 precursors, its temperatures of decomposition were a mean 219 K from the published ones (42% of the absolute temperature; +162 K with its sign), or 120 K (23%; +40 K) if their carbon can become graphite, against 85 K for guessing their median. Many of the published ones are only upper bounds, and one is disputed. On the old cases, which are no test of the changes, it grew the metal in 19 of the 24 that did (RPBE in 4, and rev-vdW-DF2 in 2 if every adsorbate crowds every other), and wrongly in 3 of the 11 that didn't. It was off by 78 K (16%; +58 K) in 18 lowest reported temperatures of growth, against 47 K for guessing, and by 267 K (50%; +255 K) in 8 of decomposition, or 126 K (24%; +37 K) with graphite, against 86 K. Temperatures outside 50 to 650 °C count as those ends, and without graphite 9 of the 15 precursors didn't decompose below 650 °C. Most of the processes that grew the metal burn the ligands of Ru, Rh or Ir, and none confirms the model's growth from a chloride, or of a silicide or an aluminide. The model also missed our pass mark on published processes for Co, Cu, Ni, Pt, W and four nitrides, with no silicide or aluminide among them. They were listed beforehand, but the model was then changed after runs on closely related cycles, and a few weren't calculated. In rev-vdW-DF2 it grew the metal in 13 of 15 that did (7 if every adsorbate crowds every other, and 4 in RPBE), though two of those were only a Cu precursor's own decomposition. The count stayed at 13 until more of nitrogen's steps were added, which made it 14, but that came after these results had been seen, so the gain is no test. It grew the metal in just 2 of 12 more that had been set aside as poorer tests. It grew a conducting nitride in 2 of 10 that did, and only from 450 °C. Of 28 that gave an oxide, another nitride or nothing, it wrongly grew the conductor in 11 (4 with that crowding), and nothing in 14. With O₂ or O₃ as the only co-reactant, all 12 processes of Co, Cu, Ni and W really gave oxides, but it gave the metal in 7. It was off by a mean 122 K (23% of the absolute temperature; +89 K with its sign) in 11 lowest reported temperatures of growth, most of all on the nitrides, against 79 K for guessing their median. In 11 temperatures of decomposition, many only bounds and none on Cu or Ni, it was off by 264 K (51%; +264 K), or 135 K (26%; +84 K) with graphite, against 66 K. Those figures count as 650 °C the 2 that didn't grow below that, and the 7 that didn't decompose (1 with graphite)."], "members": [{"member": "Ir(100)", "note": "No temperature can be given in rev-vdW-DF2, r²SCAN+rVV10 and RPBE. With shared crowding, 798 K. The precursor's carbon has no sink in the model's main runs, so any that stays shuts the face, and limits the growth by assumption. A lack of deposition by the precursor alone, or a window's upper end, is therefore no sign that it's stable. In the other limit, if its carbon can also become graphite with no barrier, which may be too easy, the precursor alone first goes on depositing at 225 °C in rev-vdW-DF2. Only bare C atoms and chains become graphite, so any other fragments can jam the face, and delay that by over 100 K.", "optB88-vdW": 698.0}, {"member": "Ir(111)", "note": "No temperature can be given in RPBE. With shared crowding, 773 K. The precursor's carbon has no sink in the model's main runs, so any that stays shuts the face, and limits the growth by assumption. A lack of deposition by the precursor alone, or a window's upper end, is therefore no sign that it's stable. In the other limit, if its carbon can also become graphite with no barrier, which may be too easy, the precursor alone first goes on depositing at 475 °C in rev-vdW-DF2. Only bare C atoms and chains become graphite, so any other fragments can jam the face, and delay that by over 100 K.", "rev-vdW-DF2": 848.0, "r²SCAN+rVV10": 873.0, "optB88-vdW": 848.0}, {"member": "Ir(211)", "note": "No temperature can be given in r²SCAN+rVV10 and RPBE. With shared crowding, none. In the model all sites are alike, and each fragment and top has the best place that was found, so on this face every site can act as the step's edge, and the terraces have no paths of their own. As the precursor lands, a ligand already lets go of much of its hold on the metal, so its binding includes that, and its first barriers aren't those of the whole molecule. Whether a search finds such a form is partly chance, and can make similar precursors' binding differ by over 2 eV. The precursor's carbon has no sink in the model's main runs, so any that stays shuts the face, and limits the growth by assumption. A lack of deposition by the precursor alone, or a window's upper end, is therefore no sign that it's stable. In the other limit, if its carbon can also become graphite with no barrier, which may be too easy, the precursor alone first goes on depositing at 375 °C in rev-vdW-DF2. Only bare C atoms and chains become graphite, so any other fragments can jam the face, and delay that by over 100 K.", "rev-vdW-DF2": 898.0, "optB88-vdW": 848.0}], "agreement": {"margin": 25.0, "all methods": {"on_each_member's_sign": {"agree": 2, "disagree": 0}, "on_each_pair's_order": {"agree": 0, "disagree": 0, "too_close_to_tell": 1}}, "rev-vdW-DF2 against optB88-vdW": {"on_each_member's_sign": {"agree": 2, "disagree": 0}, "on_each_pair's_order": {"agree": 0, "disagree": 0, "too_close_to_tell": 1}, "mean_difference": 25.0, "mean_absolute_difference_as_percent_of_the_mean_size": 2.9, "mean_absolute_difference_in_changes_between_members_as_percent_of_their_mean_size": null}}}, {"quantity": "the lowest temperature at which one dose of the precursor by itself leaves a C atom a nm² in broken ligands, in K", "methods_and_checks": ["Our own mean-field simulations of thermal ALD on one face of the film, every 25 °C from 50 to 650 °C, with rate constants from plane-wave DFT: rev-vdW-DF2's structures and vibrations, and each functional's single points. Doses are 10 Pa of the precursor for 2 s and 100 Pa of each co-reactant for 10 s. optB88-vdW is close kin to rev-vdW-DF2, and RPBE has no dispersion, which can give a molecule a false barrier to landing. The model has only the film's own surface and buries free carbon only where a quantity says so, so it can miss the decomposition that ends a real window. It assumes that by-products never return, so that an uphill cycle can run, that a dose of Si or B limits itself, and that just one layer of a compound film can react in a cycle, and mixes freely. It also assumes that H and a co-reactant's own species don't crowd the precursor's, though in DFT's layers they do. Many windows rest on that, so a note gives rev-vdW-DF2's value with shared crowding where it differs. Each cycle has its own list of steps, whose choice can change a carbon-bearing precursor's growth hundreds of times, and decide whether there is any. A full layer can jam, since a step's products need their whole size in it, which can give a false lack of growth. Growth can be very sensitive to those sizes: making one residue 7% smaller cut one cycle's a hundredfold, and giving fragments that differ only in H their own sizes, in place of one, moved some onsets by over 200 K, in several functionals alike. Growth counts as the film's where it's near its composition, the precursor doesn't go on depositing with its residues, and no one foreign solid stays favoured, with over one atom a nm² of its foreign elements on the face, through all the doses (in unlimited growth, the precursor's) of the last cycle, or of most of the last ones where they swing. One usually is after some dose, so a real film may be impure. Growth doesn't count as self-limited where a longer dose of the precursor, or of a co-reactant with Al or Zn, was found to raise the deposit steeply, to several layers. All four functionals put every checked deposition from a halide, a carbonyl or RuO4 too far uphill, by about half of its enthalpy's mean size, so a lack of growth, or etching, may be false even where they agree. This model missed our pass mark against published processes (70% of each outcome right, and temperatures within 50 K, better than guessing their median and 75% in order). So did an earlier version, whose cases guided its changes. It ran at its own doses, on flat faces, and is fitted to no case, but wasn't built blind to any. Growth counted, self-limited or not, at any temperature that the paper tried, unless one foreign solid stayed favoured. The figures are rev-vdW-DF2's. Its new cases are too few for a pass. Of 6 processes that grew the metal, it grew it in 3, but all of those are just old cases with one more dose. In 6 that grew an oxide or a nitride, it grew no metal, but nothing else either. For 7 precursors, its temperatures of decomposition were a mean 219 K from the published ones (42% of the absolute temperature; +162 K with its sign), or 120 K (23%; +40 K) if their carbon can become graphite, against 85 K for guessing their median. Many of the published ones are only upper bounds, and one is disputed. On the old cases, which are no test of the changes, it grew the metal in 19 of the 24 that did (RPBE in 4, and rev-vdW-DF2 in 2 if every adsorbate crowds every other), and wrongly in 3 of the 11 that didn't. It was off by 78 K (16%; +58 K) in 18 lowest reported temperatures of growth, against 47 K for guessing, and by 267 K (50%; +255 K) in 8 of decomposition, or 126 K (24%; +37 K) with graphite, against 86 K. Temperatures outside 50 to 650 °C count as those ends, and without graphite 9 of the 15 precursors didn't decompose below 650 °C. Most of the processes that grew the metal burn the ligands of Ru, Rh or Ir, and none confirms the model's growth from a chloride, or of a silicide or an aluminide. The model also missed our pass mark on published processes for Co, Cu, Ni, Pt, W and four nitrides, with no silicide or aluminide among them. They were listed beforehand, but the model was then changed after runs on closely related cycles, and a few weren't calculated. In rev-vdW-DF2 it grew the metal in 13 of 15 that did (7 if every adsorbate crowds every other, and 4 in RPBE), though two of those were only a Cu precursor's own decomposition. The count stayed at 13 until more of nitrogen's steps were added, which made it 14, but that came after these results had been seen, so the gain is no test. It grew the metal in just 2 of 12 more that had been set aside as poorer tests. It grew a conducting nitride in 2 of 10 that did, and only from 450 °C. Of 28 that gave an oxide, another nitride or nothing, it wrongly grew the conductor in 11 (4 with that crowding), and nothing in 14. With O₂ or O₃ as the only co-reactant, all 12 processes of Co, Cu, Ni and W really gave oxides, but it gave the metal in 7. It was off by a mean 122 K (23% of the absolute temperature; +89 K with its sign) in 11 lowest reported temperatures of growth, most of all on the nitrides, against 79 K for guessing their median. In 11 temperatures of decomposition, many only bounds and none on Cu or Ni, it was off by 264 K (51%; +264 K), or 135 K (26%; +84 K) with graphite, against 66 K. Those figures count as 650 °C the 2 that didn't grow below that, and the 7 that didn't decompose (1 with graphite)."], "members": [{"member": "Ir(100)", "note": "None up to 923 K in RPBE. Perhaps lower in rev-vdW-DF2, r²SCAN+rVV10 and optB88-vdW. The precursor's carbon has no sink in the model's main runs, so any that stays shuts the face, and limits the growth by assumption. A lack of deposition by the precursor alone, or a window's upper end, is therefore no sign that it's stable. In the other limit, if its carbon can also become graphite with no barrier, which may be too easy, the precursor alone first goes on depositing at 225 °C in rev-vdW-DF2. Only bare C atoms and chains become graphite, so any other fragments can jam the face, and delay that by over 100 K.", "rev-vdW-DF2": 323.0, "r²SCAN+rVV10": 323.0, "optB88-vdW": 323.0}, {"member": "Ir(111)", "note": "None up to 923 K in RPBE. Perhaps lower in rev-vdW-DF2, r²SCAN+rVV10 and optB88-vdW. The precursor's carbon has no sink in the model's main runs, so any that stays shuts the face, and limits the growth by assumption. A lack of deposition by the precursor alone, or a window's upper end, is therefore no sign that it's stable. In the other limit, if its carbon can also become graphite with no barrier, which may be too easy, the precursor alone first goes on depositing at 475 °C in rev-vdW-DF2. Only bare C atoms and chains become graphite, so any other fragments can jam the face, and delay that by over 100 K.", "rev-vdW-DF2": 323.0, "r²SCAN+rVV10": 323.0, "optB88-vdW": 323.0}, {"member": "Ir(211)", "note": "Perhaps lower in rev-vdW-DF2, r²SCAN+rVV10, optB88-vdW and RPBE. In the model all sites are alike, and each fragment and top has the best place that was found, so on this face every site can act as the step's edge, and the terraces have no paths of their own. As the precursor lands, a ligand already lets go of much of its hold on the metal, so its binding includes that, and its first barriers aren't those of the whole molecule. Whether a search finds such a form is partly chance, and can make similar precursors' binding differ by over 2 eV. The precursor's carbon has no sink in the model's main runs, so any that stays shuts the face, and limits the growth by assumption. A lack of deposition by the precursor alone, or a window's upper end, is therefore no sign that it's stable. In the other limit, if its carbon can also become graphite with no barrier, which may be too easy, the precursor alone first goes on depositing at 375 °C in rev-vdW-DF2. Only bare C atoms and chains become graphite, so any other fragments can jam the face, and delay that by over 100 K.", "rev-vdW-DF2": 323.0, "r²SCAN+rVV10": 323.0, "optB88-vdW": 323.0, "RPBE": 323.0}], "agreement": {"margin": 25.0, "all methods but RPBE": {"on_each_member's_sign": {"agree": 3, "disagree": 0}, "on_each_pair's_order": {"agree": 0, "disagree": 0, "too_close_to_tell": 3}}, "all methods": {"on_each_member's_sign": {"agree": 3, "disagree": 0}, "on_each_pair's_order": {"agree": 0, "disagree": 0, "too_close_to_tell": 3}}, "r²SCAN+rVV10 against rev-vdW-DF2": {"on_each_member's_sign": {"agree": 3, "disagree": 0}, "on_each_pair's_order": {"agree": 0, "disagree": 0, "too_close_to_tell": 3}, "mean_difference": 0.0, "mean_absolute_difference_as_percent_of_the_mean_size": 0.0, "mean_absolute_difference_in_changes_between_members_as_percent_of_their_mean_size": null}, "optB88-vdW against rev-vdW-DF2": {"on_each_member's_sign": {"agree": 3, "disagree": 0}, "on_each_pair's_order": {"agree": 0, "disagree": 0, "too_close_to_tell": 3}, "mean_difference": 0.0, "mean_absolute_difference_as_percent_of_the_mean_size": 0.0, "mean_absolute_difference_in_changes_between_members_as_percent_of_their_mean_size": null}}}, {"quantity": "the lowest temperature at which the precursor by itself goes on depositing if its carbon can also become graphite with no barrier, in K", "methods_and_checks": ["Our own mean-field simulations of thermal ALD on one face of the film, every 25 °C from 50 to 650 °C, with rate constants from plane-wave DFT: rev-vdW-DF2's structures and vibrations, and each functional's single points. Doses are 10 Pa of the precursor for 2 s and 100 Pa of each co-reactant for 10 s. optB88-vdW is close kin to rev-vdW-DF2, and RPBE has no dispersion, which can give a molecule a false barrier to landing. The model has only the film's own surface and buries free carbon only where a quantity says so, so it can miss the decomposition that ends a real window. It assumes that by-products never return, so that an uphill cycle can run, that a dose of Si or B limits itself, and that just one layer of a compound film can react in a cycle, and mixes freely. It also assumes that H and a co-reactant's own species don't crowd the precursor's, though in DFT's layers they do. Many windows rest on that, so a note gives rev-vdW-DF2's value with shared crowding where it differs. Each cycle has its own list of steps, whose choice can change a carbon-bearing precursor's growth hundreds of times, and decide whether there is any. A full layer can jam, since a step's products need their whole size in it, which can give a false lack of growth. Growth can be very sensitive to those sizes: making one residue 7% smaller cut one cycle's a hundredfold, and giving fragments that differ only in H their own sizes, in place of one, moved some onsets by over 200 K, in several functionals alike. Growth counts as the film's where it's near its composition, the precursor doesn't go on depositing with its residues, and no one foreign solid stays favoured, with over one atom a nm² of its foreign elements on the face, through all the doses (in unlimited growth, the precursor's) of the last cycle, or of most of the last ones where they swing. One usually is after some dose, so a real film may be impure. Growth doesn't count as self-limited where a longer dose of the precursor, or of a co-reactant with Al or Zn, was found to raise the deposit steeply, to several layers. All four functionals put every checked deposition from a halide, a carbonyl or RuO4 too far uphill, by about half of its enthalpy's mean size, so a lack of growth, or etching, may be false even where they agree. This model missed our pass mark against published processes (70% of each outcome right, and temperatures within 50 K, better than guessing their median and 75% in order). So did an earlier version, whose cases guided its changes. It ran at its own doses, on flat faces, and is fitted to no case, but wasn't built blind to any. Growth counted, self-limited or not, at any temperature that the paper tried, unless one foreign solid stayed favoured. The figures are rev-vdW-DF2's. Its new cases are too few for a pass. Of 6 processes that grew the metal, it grew it in 3, but all of those are just old cases with one more dose. In 6 that grew an oxide or a nitride, it grew no metal, but nothing else either. For 7 precursors, its temperatures of decomposition were a mean 219 K from the published ones (42% of the absolute temperature; +162 K with its sign), or 120 K (23%; +40 K) if their carbon can become graphite, against 85 K for guessing their median. Many of the published ones are only upper bounds, and one is disputed. On the old cases, which are no test of the changes, it grew the metal in 19 of the 24 that did (RPBE in 4, and rev-vdW-DF2 in 2 if every adsorbate crowds every other), and wrongly in 3 of the 11 that didn't. It was off by 78 K (16%; +58 K) in 18 lowest reported temperatures of growth, against 47 K for guessing, and by 267 K (50%; +255 K) in 8 of decomposition, or 126 K (24%; +37 K) with graphite, against 86 K. Temperatures outside 50 to 650 °C count as those ends, and without graphite 9 of the 15 precursors didn't decompose below 650 °C. Most of the processes that grew the metal burn the ligands of Ru, Rh or Ir, and none confirms the model's growth from a chloride, or of a silicide or an aluminide. The model also missed our pass mark on published processes for Co, Cu, Ni, Pt, W and four nitrides, with no silicide or aluminide among them. They were listed beforehand, but the model was then changed after runs on closely related cycles, and a few weren't calculated. In rev-vdW-DF2 it grew the metal in 13 of 15 that did (7 if every adsorbate crowds every other, and 4 in RPBE), though two of those were only a Cu precursor's own decomposition. The count stayed at 13 until more of nitrogen's steps were added, which made it 14, but that came after these results had been seen, so the gain is no test. It grew the metal in just 2 of 12 more that had been set aside as poorer tests. It grew a conducting nitride in 2 of 10 that did, and only from 450 °C. Of 28 that gave an oxide, another nitride or nothing, it wrongly grew the conductor in 11 (4 with that crowding), and nothing in 14. With O₂ or O₃ as the only co-reactant, all 12 processes of Co, Cu, Ni and W really gave oxides, but it gave the metal in 7. It was off by a mean 122 K (23% of the absolute temperature; +89 K with its sign) in 11 lowest reported temperatures of growth, most of all on the nitrides, against 79 K for guessing their median. In 11 temperatures of decomposition, many only bounds and none on Cu or Ni, it was off by 264 K (51%; +264 K), or 135 K (26%; +84 K) with graphite, against 66 K. Those figures count as 650 °C the 2 that didn't grow below that, and the 7 that didn't decompose (1 with graphite)."], "members": [{"member": "Ir(100)", "note": "No temperature can be given in RPBE. With shared crowding, 523 K. The precursor's carbon has no sink in the model's main runs, so any that stays shuts the face, and limits the growth by assumption. A lack of deposition by the precursor alone, or a window's upper end, is therefore no sign that it's stable. In the other limit, if its carbon can also become graphite with no barrier, which may be too easy, the precursor alone first goes on depositing at 225 °C in rev-vdW-DF2. Only bare C atoms and chains become graphite, so any other fragments can jam the face, and delay that by over 100 K.", "rev-vdW-DF2": 498.0, "optB88-vdW": 523.0}, {"member": "Ir(111)", "note": "No temperature can be given in RPBE. With shared crowding, 723 K. The precursor's carbon has no sink in the model's main runs, so any that stays shuts the face, and limits the growth by assumption. A lack of deposition by the precursor alone, or a window's upper end, is therefore no sign that it's stable. In the other limit, if its carbon can also become graphite with no barrier, which may be too easy, the precursor alone first goes on depositing at 475 °C in rev-vdW-DF2. Only bare C atoms and chains become graphite, so any other fragments can jam the face, and delay that by over 100 K.", "rev-vdW-DF2": 748.0, "r²SCAN+rVV10": 773.0, "optB88-vdW": 748.0}, {"member": "Ir(211)", "note": "In the model all sites are alike, and each fragment and top has the best place that was found, so on this face every site can act as the step's edge, and the terraces have no paths of their own. As the precursor lands, a ligand already lets go of much of its hold on the metal, so its binding includes that, and its first barriers aren't those of the whole molecule. Whether a search finds such a form is partly chance, and can make similar precursors' binding differ by over 2 eV. The precursor's carbon has no sink in the model's main runs, so any that stays shuts the face, and limits the growth by assumption. A lack of deposition by the precursor alone, or a window's upper end, is therefore no sign that it's stable. In the other limit, if its carbon can also become graphite with no barrier, which may be too easy, the precursor alone first goes on depositing at 375 °C in rev-vdW-DF2. Only bare C atoms and chains become graphite, so any other fragments can jam the face, and delay that by over 100 K.", "rev-vdW-DF2": 648.0, "r²SCAN+rVV10": 673.0, "optB88-vdW": 623.0, "RPBE": 548.0}]}, {"quantity": "the width of the film's window of self-limited growth up to 400 °C, in K (25 for each temperature in it)", "methods_and_checks": ["Our own mean-field simulations of thermal ALD on one face of the film, every 25 °C from 50 to 650 °C, with rate constants from plane-wave DFT: rev-vdW-DF2's structures and vibrations, and each functional's single points. Doses are 10 Pa of the precursor for 2 s and 100 Pa of each co-reactant for 10 s. optB88-vdW is close kin to rev-vdW-DF2, and RPBE has no dispersion, which can give a molecule a false barrier to landing. The model has only the film's own surface and buries free carbon only where a quantity says so, so it can miss the decomposition that ends a real window. It assumes that by-products never return, so that an uphill cycle can run, that a dose of Si or B limits itself, and that just one layer of a compound film can react in a cycle, and mixes freely. It also assumes that H and a co-reactant's own species don't crowd the precursor's, though in DFT's layers they do. Many windows rest on that, so a note gives rev-vdW-DF2's value with shared crowding where it differs. Each cycle has its own list of steps, whose choice can change a carbon-bearing precursor's growth hundreds of times, and decide whether there is any. A full layer can jam, since a step's products need their whole size in it, which can give a false lack of growth. Growth can be very sensitive to those sizes: making one residue 7% smaller cut one cycle's a hundredfold, and giving fragments that differ only in H their own sizes, in place of one, moved some onsets by over 200 K, in several functionals alike. Growth counts as the film's where it's near its composition, the precursor doesn't go on depositing with its residues, and no one foreign solid stays favoured, with over one atom a nm² of its foreign elements on the face, through all the doses (in unlimited growth, the precursor's) of the last cycle, or of most of the last ones where they swing. One usually is after some dose, so a real film may be impure. Growth doesn't count as self-limited where a longer dose of the precursor, or of a co-reactant with Al or Zn, was found to raise the deposit steeply, to several layers. All four functionals put every checked deposition from a halide, a carbonyl or RuO4 too far uphill, by about half of its enthalpy's mean size, so a lack of growth, or etching, may be false even where they agree. This model missed our pass mark against published processes (70% of each outcome right, and temperatures within 50 K, better than guessing their median and 75% in order). So did an earlier version, whose cases guided its changes. It ran at its own doses, on flat faces, and is fitted to no case, but wasn't built blind to any. Growth counted, self-limited or not, at any temperature that the paper tried, unless one foreign solid stayed favoured. The figures are rev-vdW-DF2's. Its new cases are too few for a pass. Of 6 processes that grew the metal, it grew it in 3, but all of those are just old cases with one more dose. In 6 that grew an oxide or a nitride, it grew no metal, but nothing else either. For 7 precursors, its temperatures of decomposition were a mean 219 K from the published ones (42% of the absolute temperature; +162 K with its sign), or 120 K (23%; +40 K) if their carbon can become graphite, against 85 K for guessing their median. Many of the published ones are only upper bounds, and one is disputed. On the old cases, which are no test of the changes, it grew the metal in 19 of the 24 that did (RPBE in 4, and rev-vdW-DF2 in 2 if every adsorbate crowds every other), and wrongly in 3 of the 11 that didn't. It was off by 78 K (16%; +58 K) in 18 lowest reported temperatures of growth, against 47 K for guessing, and by 267 K (50%; +255 K) in 8 of decomposition, or 126 K (24%; +37 K) with graphite, against 86 K. Temperatures outside 50 to 650 °C count as those ends, and without graphite 9 of the 15 precursors didn't decompose below 650 °C. Most of the processes that grew the metal burn the ligands of Ru, Rh or Ir, and none confirms the model's growth from a chloride, or of a silicide or an aluminide. The model also missed our pass mark on published processes for Co, Cu, Ni, Pt, W and four nitrides, with no silicide or aluminide among them. They were listed beforehand, but the model was then changed after runs on closely related cycles, and a few weren't calculated. In rev-vdW-DF2 it grew the metal in 13 of 15 that did (7 if every adsorbate crowds every other, and 4 in RPBE), though two of those were only a Cu precursor's own decomposition. The count stayed at 13 until more of nitrogen's steps were added, which made it 14, but that came after these results had been seen, so the gain is no test. It grew the metal in just 2 of 12 more that had been set aside as poorer tests. It grew a conducting nitride in 2 of 10 that did, and only from 450 °C. Of 28 that gave an oxide, another nitride or nothing, it wrongly grew the conductor in 11 (4 with that crowding), and nothing in 14. With O₂ or O₃ as the only co-reactant, all 12 processes of Co, Cu, Ni and W really gave oxides, but it gave the metal in 7. It was off by a mean 122 K (23% of the absolute temperature; +89 K with its sign) in 11 lowest reported temperatures of growth, most of all on the nitrides, against 79 K for guessing their median. In 11 temperatures of decomposition, many only bounds and none on Cu or Ni, it was off by 264 K (51%; +264 K), or 135 K (26%; +84 K) with graphite, against 66 K. Those figures count as 650 °C the 2 that didn't grow below that, and the 7 that didn't decompose (1 with graphite)."], "members": [{"member": "Ir(100)", "note": "With shared crowding, 0 K. The precursor's own deposition leaves 25 K of rev-vdW-DF2's window if its carbon can also become graphite with no barrier. At 325 °C rev-vdW-DF2 favours solid C after Ir(CH2CHCHCH2)Cp, by 0.95 eV an atom. The model keeps such atoms on top, for another dose to remove, so a real film may be less pure, or that solid. The precursor's carbon has no sink in the model's main runs, so any that stays shuts the face, and limits the growth by assumption. A lack of deposition by the precursor alone, or a window's upper end, is therefore no sign that it's stable. In the other limit, if its carbon can also become graphite with no barrier, which may be too easy, the precursor alone first goes on depositing at 225 °C in rev-vdW-DF2. Only bare C atoms and chains become graphite, so any other fragments can jam the face, and delay that by over 100 K.", "rev-vdW-DF2": 200.0, "r²SCAN+rVV10": 150.0, "optB88-vdW": 200.0, "RPBE": 0.0}, {"member": "Ir(111)", "note": "With shared crowding, 0 K. At 400 °C, in most or all of the last cycles, rev-vdW-DF2 favours solid C after Ir(CH2CHCHCH2)Cp, by 0.93 eV an atom. The model keeps such atoms on top, for another dose to remove, so a real film may be less pure, or that solid. The precursor's carbon has no sink in the model's main runs, so any that stays shuts the face, and limits the growth by assumption. A lack of deposition by the precursor alone, or a window's upper end, is therefore no sign that it's stable. In the other limit, if its carbon can also become graphite with no barrier, which may be too easy, the precursor alone first goes on depositing at 475 °C in rev-vdW-DF2. Only bare C atoms and chains become graphite, so any other fragments can jam the face, and delay that by over 100 K.", "rev-vdW-DF2": 25.0, "r²SCAN+rVV10": 25.0, "optB88-vdW": 25.0, "RPBE": 0.0}, {"member": "Ir(211)", "note": "With shared crowding, 0 K. The precursor's own deposition leaves 25 K of rev-vdW-DF2's window if its carbon can also become graphite with no barrier. At 375 °C rev-vdW-DF2 favours solid C after Ir(CH2CHCHCH2)Cp, by 0.94 eV an atom. The model keeps such atoms on top, for another dose to remove, so a real film may be less pure, or that solid. In the model all sites are alike, and each fragment and top has the best place that was found, so on this face every site can act as the step's edge, and the terraces have no paths of their own. As the precursor lands, a ligand already lets go of much of its hold on the metal, so its binding includes that, and its first barriers aren't those of the whole molecule. Whether a search finds such a form is partly chance, and can make similar precursors' binding differ by over 2 eV. The precursor's carbon has no sink in the model's main runs, so any that stays shuts the face, and limits the growth by assumption. A lack of deposition by the precursor alone, or a window's upper end, is therefore no sign that it's stable. In the other limit, if its carbon can also become graphite with no barrier, which may be too easy, the precursor alone first goes on depositing at 375 °C in rev-vdW-DF2. Only bare C atoms and chains become graphite, so any other fragments can jam the face, and delay that by over 100 K.", "rev-vdW-DF2": 75.0, "r²SCAN+rVV10": 25.0, "optB88-vdW": 125.0, "RPBE": 125.0}], "agreement": {"margin": 25.0, "all methods but RPBE": {"on_each_member's_sign": {"agree": 1, "disagree": 0, "too_close_to_tell": 2}, "on_each_pair's_order": {"agree": 2, "disagree": 0, "too_close_to_tell": 1}}, "all methods": {"on_each_member's_sign": {"agree": 0, "disagree": 0, "too_close_to_tell": 3}, "on_each_pair's_order": {"agree": 0, "disagree": 1, "too_close_to_tell": 2}}, "r²SCAN+rVV10 against rev-vdW-DF2": {"on_each_member's_sign": {"agree": 1, "disagree": 0, "too_close_to_tell": 2}, "on_each_pair's_order": {"agree": 2, "disagree": 0, "too_close_to_tell": 1}, "mean_difference": -33.3, "mean_absolute_difference_as_percent_of_the_mean_size": 33.3, "mean_absolute_difference_in_changes_between_members_as_percent_of_their_mean_size": 28.6}, "optB88-vdW against rev-vdW-DF2": {"on_each_member's_sign": {"agree": 2, "disagree": 0, "too_close_to_tell": 1}, "on_each_pair's_order": {"agree": 3, "disagree": 0}, "mean_difference": 16.7, "mean_absolute_difference_as_percent_of_the_mean_size": 16.7, "mean_absolute_difference_in_changes_between_members_as_percent_of_their_mean_size": 28.6}, "RPBE against rev-vdW-DF2": {"on_each_member's_sign": {"agree": 1, "disagree": 0, "too_close_to_tell": 2}, "on_each_pair's_order": {"agree": 1, "disagree": 1, "too_close_to_tell": 1}, "mean_difference": -58.3, "mean_absolute_difference_as_percent_of_the_mean_size": 91.7, "mean_absolute_difference_in_changes_between_members_as_percent_of_their_mean_size": 142.9}}}]}